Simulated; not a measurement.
{"formula": "Sr14Al8Bi3", "space_group": "R-3", "property": "Bader charges", "method": {"name": "r²SCAN, with Bader's analysis of the density", "program": "our DFT code", "known_error": "In our tests on over 100 crystals, our DFT code's and VASP's mean charges of an element differed by 0.01 e in the median, and by about 0.3 e at most, in perchlorates, where our DFT code's match a calculation with all the electrons."}, "notes": ["Sites are numbered by element in the order of the structure's list, and are given only where an element's atoms differ by 0.05 e or more.", "A Bader charge is not an oxidation state: in a salt it's usually smaller, and in an alloy it also counts how the atoms share the space.", "Our own script averages the atoms' charges, and gives any maximum of the density on a bond between two like atoms of a non-metal or metalloid to those atoms.", "The values leave out spin–orbit coupling."], "caution": "Some of these results are doubtful; see the notes after them.", "values": {"mean_charges_e": null}, "structure": {"cell": {"a": 12.092, "c": 41.33}, "sites": [["Sr", "3a", 0, 0, 0], ["Sr", "3b", 0, 0, 0.5], ["Sr", "6c", 0, 0, 0.0945], ["Sr", "18f", 0.0046, 0.3689, 0.7892], ["Sr", "18f", 0.0063, 0.7215, 0.7882], ["Sr", "18f", 0.0218, 0.5084, 0.302], ["Sr", "18f", 0.104, 0.8848, 0.2898], ["Al", "6c", 0, 0, 0.2214], ["Al", "6c", 0, 0, 0.3577], ["Al", "18f", 0.0036, 0.8726, 0.1669], ["Al", "18f", 0.0631, 0.9166, 0.4139], ["Bi", "18f", 0.0559, 0.5306, 0.6159]], "relaxed_in": "r²SCAN", "starting_structure": "a guess, made by putting other elements into another crystal's structure, and relaxing or resizing it with learned potentials"}, "ground_state": {"method": "r²SCAN", "program": "our DFT code", "energy_above_hull_meV_per_atom": 0, "magnetic_order": "ferromagnetic", "kind_of_order_is_decided_in_this_method": false}, "notes_on_the_results": {"notes": ["A run for this analysis departs from the ground state's: a moment differs by 1.68 μB. So one of the two isn't converged, or they are in different states. For that reason its figures, which follow, don't count as the crystal's values.", "Bader charges, in e, as each element's mean: Sr +1.22, Al −1.33 and Bi −2.13.", "Where an element's atoms differ, their charges by site are: Sr1 +1.33, Sr2 +0.68, Sr3 +1.28, Sr4 +1.22, Sr5 +1.25, Sr6 +1.29, Sr7 +1.18, Al1 −1.18, Al2 −1.50, Al3 −1.39 and Al4 −1.27.", "The atoms' regions have mean volumes, in Å³, of: Sr 25.3, Al 42.2 and Bi 60.1.", "The remaining notes are on the crystal's structure and ground state.", "The magnetic order is undecided, since the lowest states are too close to rank with confidence. DFT often gives a metal weak moments that the real one lacks, so this one's may not be real."]}, "run_times": {"this_property": ["Our DFT code, r²SCAN single point with Bader charges (50 atoms, 4×4×4 k-mesh, spin-polarised): 81 min on 32 vCPUs (Intel Xeon)."]}}